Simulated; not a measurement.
{"material": "Cmm2 V₂MoO₈(010) on I4₁/amd In₂S₃(001)", "family": "junctions of semiconductors and insulators", "design": {"substrate": "In2S3", "film": "V2MoO8", "fit": 1}, "method": "One abrupt interface between two stoichiometric slabs in vacuum, at 0 K, with the film strained to the substrate. Indices are on the axes of each space group's standard setting. Each crystal was relaxed beforehand in r²SCAN+rVV10 in VASP. The learned potential PET-MAD ranked its faces and endings, and with D3 chose the arrangement, and but for magnetic metals and some other magnets set the film's thinning and inner displacements and each slab's far face, which DFT holds as they are. r²SCAN+rVV10 in our DFT code (PAW, 480 eV, dipole correction) relaxed up to 6 Å on each side of the interface, and the same atoms of each slab alone, for up to three pairs of endings. The values are those of the pair with the highest work of separation less the cost of its two cuts, which is the potential's less what the bare slabs gain in DFT. Band edges are those of the unstrained bulk crystals in HSE06, plus any spin–orbit shift from r²SCAN in VASP, lined up by the atoms' potentials in each slab's middle, and followed to the interface along any field there.", "check_against_measurements": {"summary": "The valence offsets were compared with published measurements on 103 pairs, whatever face was measured, and the conduction offsets on 40, many of them derived from measured gaps. They were 0.91 and 0.93 eV off (root mean square). Half of the valence offsets were within 0.38 eV, but 19 missed by over 1 eV, and the worst by 3.9 eV. Sorted afterwards, those with a face that is said to be made neutral by a partly filled plane, or with a warning of a field, did no better than predicting no change, and those with a gap of over 6 eV were about 1.2 eV off. The work and the dipole are unchecked. About a fifth of the library was added after this comparison: most of its magnets, ordered alloys and semimetals, every crystal of over 24 atoms, and those with Pr, Nd or a noble gas.", "properties": {"valence offset": {"bar": "missed, with a mean error in a change of 0.92 eV, against a bar of 0.35 and 1.76 for predicting no change", "least_change_taken_as_resolved": "0.95 eV"}, "conduction offset": {"bar": "missed, with a mean error in a change of 0.70 eV, against a bar of 0.35 and 1.42 for predicting no change", "least_change_taken_as_resolved": "0.95 eV"}}}, "known_limit": "Our DFT code often warns that a k-mesh, which is shifted off Γ, lacks the crystal's symmetry. For 107 bulk crystals with that warning, the HSE06 gaps were within 0.1 eV of VASP's. Its effect on the slabs is untested.", "warnings": ["Only those faces of In₂S₃ that have small cells were tried, so it may have one of lower energy.", "Nothing tests how far the two crystals would react in time, or whether this interface could be grown. Other faces, endings or oxygen contents can give very different values."], "caution": "Some of these results are doubtful; see the notes after them.", "substrate": {"formula": "In2S3", "space_group": "I4_1/amd", "lattice_lengths_A": [7.643, 7.643, 32.488], "face": "(001)", "cells_in_the_ending": 1, "outer_planes_before_relaxing": "In₂S₄, In at 1.3 Å, In₂S₄ at 2.8 Å", "on_the_relaxed_bare_face": "each element's outermost atom lies at a depth of 0.0 Å for S and 0.5 Å for In", "hse06_gap_eV": 1.93, "r2scan_rvv10_gap_without_spin_orbit_coupling_eV": 1.45, "spin_orbit_coupling_included": true, "bare_ionisation_energy_eV": 6.73, "bare_electron_affinity_eV": 4.8}, "film": {"formula": "V2MoO8", "space_group": "Cmm2", "lattice_lengths_A": [3.654, 19.198, 3.999], "face": "(010)", "cells_in_the_ending": 1, "outer_planes_before_relaxing": "O, VO at 0.4 Å, O at 2.1 Å", "on_the_relaxed_bare_face": "each element's outermost atom lies at a depth of 0.0 Å for O, 0.9 Å for V and 4.5 Å for Mo", "note": "The lattice lengths are the unstrained crystal's, and the bare levels the strained film's.", "hse06_gap_eV": 1.95, "r2scan_rvv10_gap_without_spin_orbit_coupling_eV": 1.01, "spin_orbit_coupling_included": true, "bare_ionisation_energy_eV": 9.14, "bare_electron_affinity_eV": 7.2}, "fit": "4 cells of V₂MoO₈(010) on 1 of In₂S₃(001), with [100] along [010], in 58.4 Å² and 192 atoms; the film is strained by +4.6% and −4.4% in the plane and −0.5% along its normal", "values": {"valence_offset_eV": -2.13, "conduction_offset_eV": -2.11, "work_of_separation_J_per_m2": 0.35, "shortest_distance_across_A": 2.41, "interface_dipole_eV": 0.29, "alignment": "a broken gap (type III), with the lower conduction edge in V₂MoO₈ and the higher valence edge in In₂S₃"}, "standard_errors": {"valence_offset_eV": 0.2, "conduction_offset_eV": 0.2, "interface_dipole_eV": 0.2}, "definitions": {"valence_offset_eV": "The film's valence edge less the substrate's.", "conduction_offset_eV": "The film's conduction edge less the substrate's.", "work_of_separation_J_per_m2": "The energy to part the interface into two relaxed slabs, with the film still strained.", "shortest_distance_across_A": "The shortest distance between an atom of the substrate and one of the film.", "interface_dipole_eV": "How far joining raises the film's levels against the substrate's, from where a common vacuum level puts them.", "standard_errors": "Rough allowances for tied endings, a field in a slab, charge in r²SCAN's bands or a semimetal's gap on the k-mesh. They aren't statistical, and leave out the method's own error."}, "search": ["the learned potential PET-MAD, with D3's dispersion, relaxed 32 placings, and has a work of separation of 0.43 J/m² for this one", "In₂S₃ ends, before relaxing and in one cell of its face, in In₂S₄, In at 1.3 Å, In₂S₄ at 2.8 Å", "V₂MoO₈ ends, before relaxing and in one cell of its face, in O, VO at 0.4 Å, O at 2.1 Å"], "other_endings": [], "bonding": "shortest distance across 2.41 Å (O–In, the film's atom first); contacts within 1.17 times their covalent radii and 0.7 Å of both atoms' shortest: O–In 3.4 per nm² at 2.41–2.43 Å", "structure": {"cell_A": [[7.643, 0.0, 0.0], [0.0, 7.643, 0.0], [0.0, 0.0, 64.8]], "symbols": "S S In In S S In S S In In S S In S S In In S S S S In In S S In S S In In S S In S S In In S S S S In In S S In S S In In S S In S S In In S S O V O O Mo O O O O V O O V O O Mo O O O O V O O V O O Mo O O O O V O O V O O Mo O O O O V O O V O O Mo O O O O V O O V O O Mo O O O O V O O V O O Mo O O O O V O O V O O Mo O O O O V O O V O O Mo O O O O V O O V O O Mo O O O O V O O V O O Mo O O O O V O O V O O Mo O O O O V O", "substrate_atoms": 60, "positions_from_the_learned_potential_A": [[2.12, 3.82, 6.53], [5.52, 3.82, 6.54], [3.82, 5.73, 7.09], [3.82, 1.91, 7.1], [5.58, 7.64, 6.97], [2.06, 7.64, 6.97], [7.64, 3.82, 7.86], [3.82, 5.84, 9.62], [3.82, 1.8, 9.62], [5.81, 0.0, 9.51], [1.83, 7.64, 9.51], [0.0, 1.9, 9.52], [7.64, 5.74, 9.51], [3.82, 3.82, 11.0], [5.8, 0.0, 12.07], [1.84, 0.0, 12.07], [0.0, 1.76, 12.2], [0.0, 5.88, 12.2], [1.74, 3.82, 12.34], [5.9, 3.82, 12.34], [7.64, 2.08, 14.82], [7.64, 5.56, 14.82], [2.06, 3.82, 14.96], [5.58, 3.82, 14.96], [3.82, 5.66, 15.1], [3.82, 1.98, 15.1], [0.0, 0.0, 16.17], [1.96, 3.82, 17.61], [5.68, 3.82, 17.61], [3.82, 5.73, 17.64], [3.82, 1.91, 17.64], [5.68, 7.64, 17.67], [1.96, 7.64, 17.67], [0.0, 3.82, 19.12], [3.82, 5.8, 20.19], [3.82, 1.84, 20.19], [5.58, 0.0, 20.32], [2.06, 0.0, 20.32], [0.0, 1.74, 20.47], [0.0, 5.9, 20.47], [5.9, 7.64, 22.94], [1.74, 7.64, 22.94], [7.64, 2.06, 23.09], [7.64, 5.58, 23.09], [1.84, 3.82, 23.22], [5.8, 3.82, 23.22], [3.82, 0.0, 24.33], [7.62, 1.93, 25.73], [0.02, 5.71, 25.73], [1.86, 3.79, 25.78], [5.79, 3.85, 25.79], [3.81, 5.64, 25.71], [3.84, 2.01, 25.71], [7.64, 0.0, 27.39], [2.03, 3.79, 28.28], [5.6, 3.86, 28.29], [3.75, 5.7, 28.35], [3.88, 1.96, 28.35], [5.53, 7.6, 28.65], [2.12, 0.05, 28.63], [2.09, 5.65, 58.27], [7.52, 5.89, 57.94], [3.93, 3.67, 58.27], [3.81, 5.77, 56.2], [3.53, 6.05, 54.34], [3.73, 3.94, 54.35], [1.82, 5.86, 54.34], [7.61, 5.77, 52.5], [3.94, 3.87, 50.74], [3.66, 6.11, 50.76], [1.97, 5.86, 50.39], [3.88, 5.85, 48.78], [1.75, 6.1, 48.4], [2.03, 3.87, 48.43], [1.88, 5.77, 46.66], [1.65, 6.04, 44.81], [1.92, 3.93, 44.81], [3.76, 5.84, 44.81], [1.88, 5.77, 42.95], [2.03, 3.87, 41.19], [1.75, 6.11, 41.21], [3.88, 5.86, 40.84], [1.97, 5.85, 39.23], [7.48, 6.1, 38.86], [3.94, 3.87, 38.89], [3.79, 5.77, 37.12], [3.48, 5.96, 35.3], [4.12, 3.93, 35.37], [1.83, 5.45, 35.37], [0.21, 5.83, 33.44], [4.05, 2.17, 30.64], [4.5, 5.77, 31.93], [3.56, 5.5, 30.65], [2.09, 1.82, 58.27], [7.52, 2.06, 57.94], [3.93, 7.49, 58.27], [3.81, 1.95, 56.2], [3.53, 2.23, 54.34], [3.73, 0.12, 54.35], [1.82, 2.04, 54.34], [7.61, 1.95, 52.5], [3.94, 0.05, 50.74], [3.66, 2.28, 50.76], [1.97, 2.03, 50.39], [3.88, 2.03, 48.78], [1.75, 2.28, 48.4], [2.03, 0.04, 48.43], [1.88, 1.95, 46.66], [1.65, 2.22, 44.81], [1.92, 0.11, 44.81], [3.76, 2.02, 44.81], [1.88, 1.95, 42.95], [2.03, 0.05, 41.19], [1.75, 2.28, 41.21], [3.88, 2.03, 40.84], [1.97, 2.03, 39.23], [7.48, 2.28, 38.86], [3.94, 0.04, 38.89], [3.79, 1.95, 37.12], [3.6, 2.28, 35.31], [3.37, 0.04, 35.12], [1.88, 2.38, 35.16], [7.45, 1.79, 33.42], [4.87, 7.49, 31.99], [3.78, 1.26, 31.96], [2.1, 0.82, 31.96], [5.91, 5.65, 58.27], [3.69, 5.89, 57.94], [0.11, 3.67, 58.27], [7.63, 5.77, 56.2], [7.36, 6.05, 54.34], [7.55, 3.94, 54.35], [5.64, 5.86, 54.34], [3.79, 5.77, 52.5], [0.12, 3.87, 50.74], [7.48, 6.11, 50.76], [5.79, 5.86, 50.39], [0.06, 5.85, 48.78], [5.57, 6.1, 48.4], [5.86, 3.87, 48.43], [5.7, 5.77, 46.66], [5.47, 6.04, 44.81], [5.74, 3.93, 44.81], [7.58, 5.84, 44.81], [5.7, 5.77, 42.95], [5.85, 3.87, 41.19], [5.57, 6.11, 41.21], [0.06, 5.86, 40.84], [5.79, 5.85, 39.23], [3.66, 6.1, 38.86], [0.12, 3.87, 38.89], [7.61, 5.77, 37.12], [7.42, 6.09, 35.29], [7.16, 3.87, 35.21], [5.69, 6.2, 35.15], [3.64, 5.49, 33.4], [1.04, 3.61, 31.71], [0.03, 5.07, 31.87], [5.93, 4.75, 31.78], [5.91, 1.82, 58.27], [3.69, 2.06, 57.94], [0.11, 7.49, 58.27], [7.63, 1.95, 56.2], [7.36, 2.23, 54.34], [7.55, 0.12, 54.35], [5.64, 2.04, 54.34], [3.79, 1.95, 52.5], [0.12, 0.05, 50.74], [7.48, 2.28, 50.76], [5.79, 2.03, 50.39], [0.06, 2.03, 48.78], [5.57, 2.28, 48.4], [5.86, 0.04, 48.43], [5.7, 1.95, 46.66], [5.47, 2.22, 44.81], [5.74, 0.11, 44.81], [7.58, 2.02, 44.81], [5.7, 1.95, 42.95], [5.85, 0.05, 41.19], [5.57, 2.28, 41.21], [0.06, 2.03, 40.84], [5.79, 2.03, 39.23], [3.66, 2.28, 38.86], [0.12, 0.04, 38.89], [7.61, 1.95, 37.12], [7.27, 2.14, 35.3], [0.29, 0.1, 35.33], [5.62, 1.61, 35.35], [4.02, 2.18, 33.39], [0.42, 6.12, 30.77], [0.64, 1.9, 31.9], [7.29, 1.49, 30.75]], "relaxed_positions_A": [[2.12, 3.82, 6.53], [5.52, 3.82, 6.54], [3.82, 5.73, 7.09], [3.82, 1.91, 7.1], [5.58, 7.64, 6.97], [2.06, 7.64, 6.97], [7.64, 3.82, 7.86], [3.82, 5.84, 9.62], [3.82, 1.8, 9.62], [5.81, 0.0, 9.51], [1.83, 7.64, 9.51], [0.0, 1.9, 9.52], [7.64, 5.74, 9.51], [3.82, 3.82, 11.0], [5.8, 0.0, 12.07], [1.84, 0.0, 12.07], [0.0, 1.76, 12.2], [0.0, 5.88, 12.2], [1.74, 3.82, 12.34], [5.9, 3.82, 12.34], [7.64, 2.08, 14.82], [7.64, 5.56, 14.82], [2.06, 3.82, 14.96], [5.58, 3.82, 14.96], [3.82, 5.66, 15.1], [3.82, 1.98, 15.1], [0.0, 0.0, 16.17], [1.96, 3.82, 17.61], [5.68, 3.82, 17.61], [3.82, 5.73, 17.64], [3.82, 1.91, 17.64], [5.68, 7.64, 17.67], [1.96, 7.64, 17.67], [0.0, 3.82, 19.12], [3.82, 5.8, 20.19], [3.82, 1.84, 20.19], [5.58, 0.0, 20.32], [2.06, 0.0, 20.32], [0.0, 1.74, 20.47], [0.0, 5.9, 20.47], [5.9, 7.64, 22.94], [1.74, 7.64, 22.94], [7.64, 2.06, 23.09], [7.64, 5.58, 23.09], [1.84, 3.82, 23.22], [5.8, 3.82, 23.22], [3.82, -0.0, 24.28], [7.63, 1.93, 25.77], [0.02, 5.7, 25.76], [1.87, 3.79, 25.77], [5.78, 3.85, 25.77], [3.81, 5.64, 25.71], [3.84, 2.0, 25.71], [7.64, -0.0, 27.39], [2.05, 3.79, 28.31], [5.6, 3.85, 28.31], [3.76, 5.71, 28.3], [3.89, 1.94, 28.31], [5.52, 7.58, 28.68], [2.13, 0.05, 28.67], [2.1, 5.65, 58.29], [7.52, 5.89, 57.96], [3.94, 3.67, 58.29], [3.81, 5.77, 56.22], [3.54, 6.05, 54.37], [3.73, 3.94, 54.37], [1.82, 5.86, 54.37], [7.62, 5.77, 52.52], [3.95, 3.87, 50.76], [3.66, 6.11, 50.78], [1.97, 5.86, 50.41], [3.88, 5.85, 48.8], [1.75, 6.1, 48.43], [2.04, 3.87, 48.45], [1.88, 5.77, 46.69], [1.65, 6.04, 44.83], [1.92, 3.93, 44.83], [3.76, 5.84, 44.84], [1.88, 5.77, 42.97], [2.04, 3.87, 41.22], [1.75, 6.11, 41.23], [3.88, 5.86, 40.86], [1.97, 5.85, 39.25], [7.48, 6.1, 38.88], [3.95, 3.87, 38.91], [3.79, 5.77, 37.14], [3.48, 5.97, 35.3], [4.1, 3.93, 35.39], [1.82, 5.48, 35.39], [0.19, 5.82, 33.46], [4.07, 2.22, 30.69], [4.49, 5.77, 31.92], [3.5, 5.45, 30.7], [2.1, 1.83, 58.29], [7.52, 2.06, 57.96], [3.94, 7.49, 58.29], [3.81, 1.95, 56.22], [3.54, 2.23, 54.37], [3.73, 0.12, 54.37], [1.82, 2.04, 54.37], [7.62, 1.95, 52.52], [3.95, 0.05, 50.76], [3.66, 2.28, 50.78], [1.97, 2.03, 50.41], [3.88, 2.03, 48.8], [1.75, 2.28, 48.43], [2.04, 0.05, 48.45], [1.88, 1.95, 46.69], [1.65, 2.22, 44.83], [1.92, 0.11, 44.83], [3.76, 2.02, 44.84], [1.88, 1.95, 42.97], [2.04, 0.05, 41.22], [1.75, 2.28, 41.23], [3.88, 2.03, 40.86], [1.97, 2.03, 39.25], [7.48, 2.28, 38.88], [3.95, 0.05, 38.91], [3.79, 1.95, 37.14], [3.6, 2.27, 35.31], [3.38, 0.05, 35.15], [1.87, 2.38, 35.21], [7.49, 1.8, 33.45], [4.84, 7.49, 31.93], [3.78, 1.27, 31.95], [2.09, 0.85, 31.92], [5.92, 5.65, 58.29], [3.7, 5.89, 57.96], [0.12, 3.67, 58.29], [7.63, 5.77, 56.22], [7.36, 6.05, 54.37], [7.55, 3.94, 54.37], [5.64, 5.86, 54.37], [3.8, 5.77, 52.52], [0.13, 3.87, 50.76], [7.48, 6.11, 50.78], [5.8, 5.86, 50.41], [0.06, 5.85, 48.8], [5.57, 6.1, 48.43], [5.86, 3.87, 48.45], [5.7, 5.77, 46.69], [5.47, 6.04, 44.83], [5.74, 3.93, 44.83], [7.58, 5.84, 44.84], [5.71, 5.77, 42.97], [5.86, 3.87, 41.22], [5.57, 6.11, 41.23], [0.06, 5.86, 40.86], [5.8, 5.85, 39.25], [3.66, 6.1, 38.88], [0.13, 3.87, 38.91], [7.61, 5.77, 37.14], [7.42, 6.08, 35.3], [7.17, 3.88, 35.23], [5.69, 6.2, 35.2], [3.68, 5.52, 33.44], [1.02, 3.62, 31.7], [0.03, 5.09, 31.87], [5.93, 4.77, 31.76], [5.92, 1.83, 58.29], [3.7, 2.06, 57.96], [0.12, 7.49, 58.29], [7.63, 1.95, 56.22], [7.36, 2.23, 54.37], [7.55, 0.12, 54.37], [5.64, 2.04, 54.37], [3.8, 1.95, 52.52], [0.13, 0.05, 50.76], [7.48, 2.28, 50.78], [5.8, 2.03, 50.41], [0.06, 2.03, 48.8], [5.57, 2.28, 48.43], [5.86, 0.05, 48.45], [5.7, 1.95, 46.69], [5.47, 2.22, 44.83], [5.74, 0.11, 44.83], [7.58, 2.02, 44.84], [5.71, 1.95, 42.97], [5.86, 0.05, 41.22], [5.57, 2.28, 41.23], [0.06, 2.03, 40.86], [5.8, 2.03, 39.25], [3.66, 2.28, 38.88], [0.13, 0.05, 38.91], [7.61, 1.95, 37.14], [7.29, 2.15, 35.31], [0.27, 0.1, 35.34], [5.63, 1.64, 35.38], [4.0, 2.15, 33.43], [0.43, 6.16, 30.79], [0.64, 1.91, 31.89], [7.25, 1.48, 30.79]], "largest_force_eV_per_A": 0.018}, "notes_on_the_results": {"warnings": ["The slab of In₂S₃ carries a field, by which its levels are put 0.18 eV higher at the interface than in its middle. The values are less sure for that.", "The slab of V₂MoO₈ carries a field, by which its levels are put 0.16 eV lower at the interface than in its middle. The values are less sure for that.", "In the slab of V₂MoO₈, the elements' potentials have shifted from the bulk's by amounts that differ by 0.32 eV, and their mean places its edges.", "In r²SCAN's narrower gaps the two crystals' bands overlap, so charge that passes between them may make the offsets too small.", "The joined cell has rearranged, moving an atom of O in V₂MoO₈ by 1.9 Å, and another search could end elsewhere.", "Alone, the slab of V₂MoO₈ has rearranged, moving an atom of O by 1.5 Å. Its bare levels are that slab's, and the work is measured against it."]}, "run_times": ["structure search with the learned potential PET-MAD and D3 (192 atoms): 532 s on 16 vCPUs (AMD EPYC).", "r²SCAN+rVV10 potentials and edges of a bulk crystal in our DFT code, 2 runs (11 to 40 atoms): 14 to 16 s each on 16 vCPUs (AMD EPYC, Intel Xeon).", "HSE06 band edges of a bulk crystal in our DFT code (40 atoms): 16 s on 60 vCPUs (AMD EPYC).", "HSE06 band edges of a bulk crystal in our DFT code (11 atoms): 19 s on 16 vCPUs (Intel Xeon).", "r²SCAN+rVV10 relaxation of a slab in our DFT code, 3 runs (60 to 192 atoms): 101 to 536 s each on 16 vCPUs (Intel Xeon).", "r²SCAN+rVV10 single point of a slab in our DFT code (192 atoms): 260 s on 60 vCPUs (Intel Xeon).", "r²SCAN+rVV10 single point of a slab in our DFT code, 2 runs (60 to 132 atoms): 69 to 150 s each on 16 vCPUs (Intel Xeon)."]}